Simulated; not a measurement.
{"material": "Pm-3m BaMoO₃(100) on I-43m Li₃NbO₄(100)", "family": "metals on semiconductors and insulators", "design": {"substrate": "Li3NbO4", "film": "BaMoO3", "fit": 1}, "method": "One abrupt interface between two stoichiometric slabs in vacuum, at 0 K, with the film strained to the substrate. Indices are on the axes of each space group's standard setting. Each crystal was relaxed beforehand in r²SCAN+rVV10 in VASP. The learned potential PET-MAD ranked its faces and endings, and with D3 chose the arrangement, and but for magnetic metals and some other magnets set the film's thinning and inner displacements and each slab's far face, which DFT holds as they are. r²SCAN+rVV10 in our DFT code (PAW, 480 eV, dipole correction) relaxed up to 6 Å on each side of the interface, and the same atoms of each slab alone, for up to three pairs of endings. The values are those of the pair with the highest work of separation less the cost of its two cuts, which is the potential's less what the bare slabs gain in DFT. Band edges are those of the unstrained bulk crystals in HSE06, plus any spin–orbit shift from r²SCAN in VASP, lined up by the atoms' potentials in each slab's middle, and followed to the interface along any field there.", "check_against_measurements": {"summary": "The barriers were compared with published measurements on 249 pairs, whatever face was measured and with a pair's two barriers related by its measured gap, and were 0.45 eV off for electrons and 0.53 for holes (root mean square), with the largest misses on wide gaps. Their differences between two substrates under one metal beat predicting none, though for electrons only narrowly without the gaps of over 5 eV, but those between two metals on one substrate didn't: they were 0.44 eV off against 0.38, though 70% of those measured at 0.2 eV or more had the right sign. The works were compared with those of 62 pairs, mostly from liquid drops on ceramics or glass and then raised by 28% (the median by which the solid metals' calculated surface energies exceed their liquids' measured surface tensions), and were 0.76 J/m² too high on average, most of all on nitrides, SiC and diamond, and their differences were worse than predicting none (1.04 against 0.54 J/m²). The dipole is unchecked. Where two metals' barriers were calculated to differ by 0.65 eV or more, the measured difference was typically a third of that, so a ranking of metals is the calculation's, and may not hold in real contacts. The 25 electron barriers that were calculated at 0.6 eV or less, with 1.5 eV or more for holes, were 0.5 eV too low on average. About a fifth of the library was added after this comparison: most of its magnets, ordered alloys and semimetals, every crystal of over 24 atoms, and those with Pr, Nd or a noble gas. Eleven electron barriers with those metals, seven of them Cr's, were then 0.77 eV off, or 0.43 without Cr on BN, which was 2.2 eV too low. Three more were stopped unfinished.", "properties": {"electron barrier": {"bar": "missed, with an error in a change of substrate of 0.63 eV, against a bar of 0.40 and 1.31 for predicting no change", "least_change_taken_as_resolved": "0.65 eV"}, "hole barrier": {"bar": "missed, with an error in a change of substrate of 0.80 eV, against a bar of 0.40 and 1.71 for predicting no change", "least_change_taken_as_resolved": "0.8 eV"}}, "failed": {"a barrier's change between two metals on one substrate": "an error of 0.44 eV, against a bar of 0.40 and 0.38 for predicting no change", "work of separation": "an error in a change of 1.04 J/m², against a bar of 0.45 and 0.54 for predicting no change"}}, "known_limit": "Against measurements of liquid metals on crystals with a gap, this method's works of separation did worse than predicting no change. They are those of ideal, clean faces, and can be many times the measured ones, above all on diamond, SiC and nitrides.", "warnings": ["Only those faces of Li₃NbO₄ that have small cells were tried, so it may have one of lower energy.", "Nothing tests how far the two crystals would react in time, or whether this interface could be grown. Other faces, endings or oxygen contents can give very different values."], "substrate": {"formula": "Li3NbO4", "space_group": "I-43m", "lattice_lengths_A": [8.359, 8.359, 8.359], "face": "(100)", "cells_in_the_ending": 1, "outer_planes_before_relaxing": "Li₆Nb₂O₈, Li₆Nb₂O₈ at 2.3 Å", "on_the_relaxed_bare_face": "each element's outermost atom lies at a depth of 0.0 Å for O, 0.1 Å for Li and 0.4 Å for Nb", "hse06_gap_eV": 5.48, "r2scan_rvv10_gap_without_spin_orbit_coupling_eV": 4.44, "spin_orbit_coupling_included": true, "bare_ionisation_energy_eV": 7.31, "bare_electron_affinity_eV": 1.83}, "film": {"formula": "BaMoO3", "space_group": "Pm-3m", "lattice_lengths_A": [4.03, 4.03, 4.03], "face": "(100)", "cells_in_the_ending": 1, "outer_planes_before_relaxing": "MoO₂, BaO at 2.0 Å", "on_the_relaxed_bare_face": "each element's outermost atom lies at a depth of 0.0 Å for O, 0.1 Å for Mo and 1.7 Å for Ba", "note": "The lattice lengths are the unstrained crystal's, and the bare levels the strained film's.", "bare_work_function_eV": 3.41}, "fit": "4 cells of BaMoO₃(100) on 1 of Li₃NbO₄(100), with [001] along [001], in 69.9 Å² and 220 atoms; the film is strained by +3.7% and +3.7% in the plane and −2.2% along its normal", "values": {"electron_barrier_eV": 1.67, "hole_barrier_eV": 3.82, "work_of_separation_J_per_m2": 2.1, "shortest_distance_across_A": 2.04, "interface_dipole_eV": -0.08}, "standard_errors": {}, "definitions": {"electron_barrier_eV": "The substrate's conduction edge less the Fermi level.", "hole_barrier_eV": "The Fermi level less the substrate's valence edge.", "work_of_separation_J_per_m2": "The energy to part the interface into two relaxed slabs, with the film still strained.", "shortest_distance_across_A": "The shortest distance between an atom of the substrate and one of the film.", "interface_dipole_eV": "How far joining raises the film's levels against the substrate's, from where a common vacuum level puts them."}, "search": ["the learned potential PET-MAD, with D3's dispersion, relaxed 32 placings of 2 pairs of endings, and has a work of separation of 2.23 J/m² for this one", "Li₃NbO₄ ends, before relaxing and in one cell of its face, in Li₆Nb₂O₈, Li₆Nb₂O₈ at 2.3 Å", "BaMoO₃ ends, before relaxing and in one cell of its face, in MoO₂, BaO at 2.0 Å"], "other_endings": ["in the same DFT with BaMoO₃ ending in BaO, MoO₂ at 2.0 Å, which ranks 1.20 J/m² behind: electron barrier 0.88 eV, hole barrier 4.60 eV, dipole −1.75 eV and work of separation 0.97 J/m², with a bare work function of 0.96 eV for BaMoO₃ and O–Li nearest across (its joined cell's furthest atom, of Li, moved 0.65 Å)"], "bonding": "shortest distance across 2.04 Å (O–Li, the film's atom first); contacts within 1.17 times their covalent radii and 0.7 Å of both atoms' shortest: O–Li 8.6 per nm² at 2.04–2.18 Å, Mo–O 5.7 per nm² at 2.08–2.11 Å, O–Nb 2.9 per nm² at 2.19–2.20 Å", "structure": {"cell_A": [[8.359, 0.0, 0.0], [0.0, 8.359, 0.0], [0.0, 0.0, 44.8]], "symbols": "Li Li O O Li Li Li Li O O O O O O Nb Nb Nb Nb O O O O O O Li Li Li Li O O Li Li Li Li O O Li Li Li Li O O O O O O Nb Nb Nb Nb O O O O O O Li Li Li Li O O Li Li Li Li O O Li Li Li Li O O O O O O Nb Nb Nb Nb O O O O O O Li Li Li Li O O Li Li Li Li O O Li Li Li Li O O O O O O Nb Nb Nb Nb O O O O O O Li Li Li Li O O Li Li Li Li O O Li Li Li Li O O O O O O Nb Nb Nb Nb O O O O O O Li Li Li Li O O Li Li Ba O Mo O O Ba O Mo O O Ba O Mo O O Ba O Mo O O Ba O Mo O O Ba O Mo O O Ba O Mo O O Ba O Mo O O Ba O Mo O O Ba O Mo O O Ba O Mo O O Ba O Mo O O", "substrate_atoms": 160, "positions_from_the_learned_potential_A": [[7.3, 1.06, 7.07], [1.06, 7.3, 7.08], [3.27, 3.27, 6.96], [5.09, 5.08, 6.95], [7.44, 5.17, 7.05], [0.92, 3.19, 7.05], [5.17, 7.45, 7.05], [3.19, 0.91, 7.05], [1.2, 5.18, 7.02], [7.16, 3.18, 7.02], [5.18, 1.19, 7.02], [3.18, 7.16, 7.01], [7.32, 7.32, 7.2], [1.04, 1.03, 7.2], [5.29, 3.07, 7.29], [3.07, 5.29, 7.29], [1.19, 1.18, 9.04], [7.18, 7.17, 9.04], [3.14, 5.23, 9.14], [5.23, 3.13, 9.14], [3.05, 1.03, 9.2], [5.31, 7.33, 9.2], [7.32, 5.31, 9.2], [1.03, 3.05, 9.2], [5.06, 1.0, 9.22], [3.3, 7.36, 9.22], [7.36, 3.29, 9.22], [1.0, 5.06, 9.22], [7.41, 0.95, 9.27], [0.95, 7.4, 9.27], [3.16, 3.16, 9.39], [5.2, 5.2, 9.4], [3.16, 5.2, 11.16], [5.2, 3.16, 11.16], [7.41, 7.41, 11.19], [0.95, 0.95, 11.19], [3.29, 1.0, 11.24], [5.07, 7.36, 11.24], [1.0, 3.28, 11.24], [7.36, 5.07, 11.24], [5.32, 1.03, 11.27], [3.04, 7.33, 11.27], [1.03, 5.32, 11.27], [7.33, 3.04, 11.27], [3.15, 3.15, 11.37], [5.21, 5.21, 11.37], [1.18, 7.18, 11.41], [7.18, 1.18, 11.41], [5.36, 5.36, 13.23], [3.0, 3.0, 13.23], [7.33, 1.03, 13.27], [1.03, 7.33, 13.27], [7.22, 5.21, 13.38], [1.14, 3.15, 13.38], [3.15, 1.14, 13.38], [5.21, 7.22, 13.38], [0.89, 5.19, 13.4], [7.47, 3.17, 13.4], [3.17, 7.47, 13.4], [5.19, 0.89, 13.4], [3.23, 5.13, 13.46], [5.13, 3.23, 13.46], [7.35, 7.35, 13.53], [1.01, 1.01, 13.53], [7.35, 1.01, 15.3], [1.01, 7.35, 15.3], [3.23, 3.23, 15.36], [5.13, 5.13, 15.36], [7.47, 5.19, 15.42], [0.89, 3.17, 15.42], [5.19, 7.47, 15.42], [3.17, 0.89, 15.42], [1.14, 5.21, 15.44], [7.22, 3.15, 15.44], [5.21, 1.14, 15.44], [3.15, 7.22, 15.44], [7.33, 7.33, 15.55], [1.03, 1.03, 15.55], [5.36, 3.0, 15.59], [3.0, 5.36, 15.59], [1.18, 1.18, 17.41], [7.18, 7.18, 17.41], [3.15, 5.21, 17.45], [5.21, 3.15, 17.45], [3.04, 1.03, 17.56], [5.32, 7.33, 17.56], [7.33, 5.32, 17.56], [1.03, 3.04, 17.56], [5.07, 1.01, 17.58], [3.29, 7.35, 17.58], [7.35, 3.29, 17.58], [1.01, 5.07, 17.58], [7.41, 0.95, 17.64], [0.95, 7.41, 17.64], [3.17, 3.17, 17.71], [5.19, 5.19, 17.71], [3.17, 5.19, 19.48], [5.19, 3.17, 19.48], [7.41, 7.41, 19.54], [0.95, 0.95, 19.54], [3.29, 1.01, 19.6], [5.07, 7.35, 19.6], [1.01, 3.29, 19.6], [7.35, 5.07, 19.6], [5.32, 1.03, 19.62], [3.04, 7.33, 19.62], [1.03, 5.32, 19.62], [7.33, 3.04, 19.62], [3.15, 3.15, 19.73], [5.21, 5.21, 19.73], [1.18, 7.18, 19.77], [7.18, 1.18, 19.77], [5.37, 5.36, 21.58], [3.0, 2.99, 21.58], [7.34, 1.02, 21.64], [1.04, 7.32, 21.65], [7.23, 5.21, 21.73], [1.14, 3.16, 21.74], [3.14, 1.13, 21.73], [5.2, 7.22, 21.74], [0.91, 5.2, 21.74], [7.51, 3.17, 21.74], [3.16, 7.45, 21.74], [5.19, 0.85, 21.73], [3.21, 5.15, 21.87], [5.11, 3.25, 21.78], [7.37, 7.34, 21.85], [1.02, 0.99, 21.85], [7.35, 1.0, 23.56], [1.01, 7.35, 23.72], [3.23, 3.22, 23.73], [5.14, 5.13, 23.73], [7.5, 5.16, 23.71], [0.92, 3.12, 23.79], [5.24, 7.44, 23.79], [3.2, 0.86, 23.72], [1.16, 5.2, 23.83], [7.25, 3.13, 23.76], [5.23, 1.11, 23.76], [3.16, 7.2, 23.83], [7.33, 7.29, 23.89], [1.07, 1.03, 23.89], [5.38, 2.98, 23.89], [3.01, 5.35, 23.93], [1.14, 1.13, 25.76], [7.23, 7.21, 25.76], [3.15, 5.21, 25.92], [5.23, 3.13, 25.72], [3.1, 1.02, 26.0], [5.37, 7.37, 25.82], [7.34, 5.25, 25.99], [0.99, 2.99, 25.81], [5.18, 1.01, 25.85], [3.39, 7.34, 25.99], [7.36, 3.19, 25.84], [1.03, 4.97, 25.99], [7.37, 0.99, 26.02], [0.87, 7.49, 25.87], [3.24, 3.12, 25.95], [5.23, 5.12, 25.95], [5.24, 3.13, 37.69], [7.33, 1.04, 37.85], [7.33, 1.04, 35.91], [7.33, 3.13, 35.91], [5.24, 1.04, 35.91], [5.23, 3.13, 33.87], [7.33, 1.04, 33.91], [7.33, 1.03, 31.94], [7.33, 3.13, 31.95], [5.24, 1.04, 31.95], [5.21, 3.15, 29.98], [7.3, 1.07, 30.0], [7.22, 1.15, 28.06], [7.28, 3.12, 28.03], [5.24, 1.08, 28.03], [1.06, 3.13, 37.69], [3.15, 1.04, 37.85], [3.15, 1.04, 35.91], [3.15, 3.13, 35.91], [1.06, 1.04, 35.91], [1.05, 3.13, 33.87], [3.15, 1.04, 33.91], [3.14, 1.03, 31.94], [3.14, 3.13, 31.94], [1.06, 1.04, 31.94], [1.08, 3.12, 29.88], [3.17, 1.05, 30.01], [3.24, 1.06, 28.06], [3.19, 3.12, 28.03], [1.05, 1.08, 27.98], [5.24, 7.31, 37.69], [7.33, 5.22, 37.85], [7.33, 5.22, 35.91], [7.33, 7.31, 35.91], [5.24, 5.22, 35.91], [5.23, 7.31, 33.87], [7.33, 5.22, 33.91], [7.34, 5.23, 31.94], [7.33, 7.31, 31.94], [5.24, 5.23, 31.94], [5.24, 7.29, 29.88], [7.32, 5.2, 30.01], [7.3, 5.13, 28.06], [7.29, 7.31, 27.99], [5.24, 5.18, 28.03], [1.06, 7.31, 37.69], [3.15, 5.22, 37.85], [3.15, 5.22, 35.91], [3.15, 7.31, 35.91], [1.06, 5.22, 35.91], [1.05, 7.31, 33.87], [3.15, 5.22, 33.91], [3.13, 5.24, 31.93], [3.14, 7.31, 31.94], [1.06, 5.23, 31.94], [1.04, 7.32, 29.78], [3.15, 5.22, 29.98], [3.17, 5.2, 28.01], [3.19, 7.32, 28.03], [1.04, 5.17, 28.03]], "relaxed_positions_A": [[7.3, 1.06, 7.07], [1.06, 7.3, 7.08], [3.27, 3.27, 6.96], [5.09, 5.08, 6.95], [7.44, 5.17, 7.05], [0.92, 3.19, 7.05], [5.17, 7.45, 7.05], [3.19, 0.91, 7.05], [1.2, 5.18, 7.02], [7.16, 3.18, 7.02], [5.18, 1.19, 7.02], [3.18, 7.16, 7.01], [7.32, 7.32, 7.2], [1.04, 1.03, 7.2], [5.29, 3.07, 7.29], [3.07, 5.29, 7.29], [1.19, 1.18, 9.04], [7.18, 7.17, 9.04], [3.14, 5.23, 9.14], [5.23, 3.13, 9.14], [3.05, 1.03, 9.2], [5.31, 7.33, 9.2], [7.32, 5.31, 9.2], [1.03, 3.05, 9.2], [5.06, 1.0, 9.22], [3.3, 7.36, 9.22], [7.36, 3.29, 9.22], [1.0, 5.06, 9.22], [7.41, 0.95, 9.27], [0.95, 7.4, 9.27], [3.16, 3.16, 9.39], [5.2, 5.2, 9.4], [3.16, 5.2, 11.16], [5.2, 3.16, 11.16], [7.41, 7.41, 11.19], [0.95, 0.95, 11.19], [3.29, 1.0, 11.24], [5.07, 7.36, 11.24], [1.0, 3.28, 11.24], [7.36, 5.07, 11.24], [5.32, 1.03, 11.27], [3.04, 7.33, 11.27], [1.03, 5.32, 11.27], [7.33, 3.04, 11.27], [3.15, 3.15, 11.37], [5.21, 5.21, 11.37], [1.18, 7.18, 11.41], [7.18, 1.18, 11.41], [5.36, 5.36, 13.23], [3.0, 3.0, 13.23], [7.33, 1.03, 13.27], [1.03, 7.33, 13.27], [7.22, 5.21, 13.38], [1.14, 3.15, 13.38], [3.15, 1.14, 13.38], [5.21, 7.22, 13.38], [0.89, 5.19, 13.4], [7.47, 3.17, 13.4], [3.17, 7.47, 13.4], [5.19, 0.89, 13.4], [3.23, 5.13, 13.46], [5.13, 3.23, 13.46], [7.35, 7.35, 13.53], [1.01, 1.01, 13.53], [7.35, 1.01, 15.3], [1.01, 7.35, 15.3], [3.23, 3.23, 15.36], [5.13, 5.13, 15.36], [7.47, 5.19, 15.42], [0.89, 3.17, 15.42], [5.19, 7.47, 15.42], [3.17, 0.89, 15.42], [1.14, 5.21, 15.44], [7.22, 3.15, 15.44], [5.21, 1.14, 15.44], [3.15, 7.22, 15.44], [7.33, 7.33, 15.55], [1.03, 1.03, 15.55], [5.36, 3.0, 15.59], [3.0, 5.36, 15.59], [1.18, 1.18, 17.41], [7.18, 7.18, 17.41], [3.15, 5.21, 17.45], [5.21, 3.15, 17.45], [3.04, 1.03, 17.56], [5.32, 7.33, 17.56], [7.33, 5.32, 17.56], [1.03, 3.04, 17.56], [5.07, 1.01, 17.58], [3.29, 7.35, 17.58], [7.35, 3.29, 17.58], [1.01, 5.07, 17.58], [7.41, 0.95, 17.64], [0.95, 7.41, 17.64], [3.17, 3.17, 17.71], [5.19, 5.19, 17.71], [3.17, 5.19, 19.48], [5.19, 3.17, 19.48], [7.41, 7.41, 19.54], [0.95, 0.95, 19.54], [3.29, 1.01, 19.6], [5.07, 7.35, 19.6], [1.01, 3.29, 19.6], [7.35, 5.07, 19.6], [5.32, 1.03, 19.62], [3.04, 7.33, 19.62], [1.03, 5.32, 19.62], [7.33, 3.04, 19.62], [3.15, 3.15, 19.73], [5.21, 5.21, 19.73], [1.18, 7.18, 19.77], [7.18, 1.18, 19.77], [5.36, 5.36, 21.59], [3.0, 2.99, 21.59], [7.34, 1.02, 21.63], [1.04, 7.32, 21.64], [7.23, 5.22, 21.74], [1.14, 3.16, 21.74], [3.14, 1.13, 21.74], [5.2, 7.22, 21.74], [0.91, 5.2, 21.77], [7.51, 3.18, 21.75], [3.16, 7.45, 21.77], [5.18, 0.85, 21.75], [3.21, 5.15, 21.86], [5.12, 3.24, 21.78], [7.37, 7.33, 21.9], [1.03, 0.99, 21.9], [7.36, 0.99, 23.62], [1.0, 7.35, 23.77], [3.23, 3.22, 23.73], [5.14, 5.13, 23.73], [7.5, 5.18, 23.77], [0.92, 3.12, 23.81], [5.25, 7.44, 23.81], [3.19, 0.86, 23.77], [1.16, 5.2, 23.83], [7.25, 3.13, 23.75], [5.23, 1.11, 23.75], [3.16, 7.2, 23.83], [7.33, 7.29, 23.93], [1.07, 1.03, 23.92], [5.38, 2.98, 23.89], [3.01, 5.35, 23.95], [1.15, 1.13, 25.81], [7.23, 7.21, 25.81], [3.15, 5.22, 25.91], [5.23, 3.13, 25.72], [3.11, 1.02, 25.96], [5.37, 7.35, 25.83], [7.34, 5.24, 25.95], [1.01, 3.0, 25.83], [5.17, 1.01, 25.87], [3.38, 7.34, 26.01], [7.35, 3.19, 25.87], [1.02, 4.98, 26.01], [7.36, 1.0, 25.99], [0.88, 7.48, 25.89], [3.22, 3.12, 25.97], [5.24, 5.13, 25.97], [5.23, 3.13, 37.72], [7.32, 1.04, 37.88], [7.32, 1.04, 35.94], [7.32, 3.13, 35.95], [5.23, 1.04, 35.95], [5.23, 3.13, 33.91], [7.32, 1.04, 33.95], [7.33, 1.03, 32.0], [7.33, 3.13, 32.0], [5.23, 1.03, 32.0], [5.2, 3.16, 30.0], [7.3, 1.06, 30.03], [7.2, 1.16, 28.05], [7.26, 3.13, 28.04], [5.23, 1.1, 28.04], [1.05, 3.13, 37.72], [3.14, 1.04, 37.88], [3.14, 1.04, 35.94], [3.14, 3.13, 35.95], [1.05, 1.04, 35.95], [1.05, 3.13, 33.91], [3.14, 1.04, 33.95], [3.13, 1.03, 31.99], [3.13, 3.14, 31.99], [1.05, 1.03, 31.99], [1.08, 3.13, 29.9], [3.17, 1.05, 30.05], [3.24, 1.07, 28.05], [3.18, 3.13, 28.03], [1.04, 1.09, 28.0], [5.23, 7.31, 37.72], [7.32, 5.22, 37.88], [7.32, 5.22, 35.94], [7.32, 7.31, 35.95], [5.23, 5.22, 35.95], [5.23, 7.31, 33.91], [7.32, 5.22, 33.95], [7.34, 5.23, 31.99], [7.33, 7.31, 31.99], [5.23, 5.23, 31.99], [5.24, 7.29, 29.9], [7.31, 5.19, 30.05], [7.29, 5.12, 28.05], [7.28, 7.33, 28.0], [5.24, 5.18, 28.03], [1.05, 7.31, 37.72], [3.14, 5.22, 37.88], [3.14, 5.22, 35.94], [3.14, 7.31, 35.95], [1.05, 5.22, 35.95], [1.05, 7.31, 33.91], [3.14, 5.22, 33.95], [3.12, 5.24, 31.98], [3.13, 7.31, 31.99], [1.05, 5.23, 31.99], [1.04, 7.32, 29.8], [3.14, 5.22, 30.03], [3.17, 5.19, 28.01], [3.19, 7.33, 28.04], [1.03, 5.18, 28.04]], "largest_force_eV_per_A": 0.022}, "run_times": ["structure search with the learned potential PET-MAD and D3 (220 atoms): 390 s on 16 vCPUs (Intel Xeon).", "r²SCAN+rVV10 potentials and edges of a bulk crystal in our DFT code (32 atoms): 9 s on 16 vCPUs (AMD EPYC).", "HSE06 band edges of a bulk crystal in our DFT code (32 atoms): 17 s on 60 vCPUs (AMD EPYC).", "r²SCAN+rVV10 relaxation of a slab in our DFT code, 5 runs (60 to 220 atoms): 76 to 882 s each on 16 vCPUs (AMD EPYC, Intel Xeon).", "r²SCAN+rVV10 single point of a slab in our DFT code, 5 runs (60 to 220 atoms): 50 to 411 s each on 16 vCPUs (AMD EPYC)."]}